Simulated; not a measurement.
{"title": "S (adatom) + Si (top layer) → S (top layer) + Si (adatom), on Si(001)-2×1", "sort": "incorporation of an adatom", "process": "epitaxy on Si from the vapour, or its doping, pretreatment or contamination", "equation": "S (adatom) + Si (top layer) → S (top layer) + Si (adatom)", "surface": "Si(001)-2×1: rows of dimers, eight to a cell. It is clean.", "series": [{"series": "incorporation of an adatom, as the dopant changes (crystal: Si; face: (001)-2×1; cover: none)", "what_changes": "the dopant", "here": "S"}, {"series": "incorporation of an adatom, as the crystal changes (dopant: S; face: (001)-2×1; cover: none)", "what_changes": "the crystal", "here": "Si"}, {"series": "incorporation of an adatom, as the strain changes (dopant: S; crystal: Si; face: (001)-2×1; cover: none)", "what_changes": "the strain", "here": "none"}, {"series": "incorporation of an adatom, as the top layers change (dopant: S; crystal: Si; face: (001)-2×1; cover: none)", "what_changes": "the top layers", "here": "the crystal's own"}], "method": {"slab": "The slab has 7 atomic layers, and was built at the bulk's r²SCAN+rVV10 lattice constants. Its lowest two layers are held, as is the underside's ending of H. The top's reconstruction and cover were chosen, and weren't tested against others. For this record DFT relaxed all but the 64 held atoms of the slab's 145 (Si₁₁₂H₃₂S), in a periodic cell of 15.37 by 15.37 Å at 90° (2.36 nm²) that is 22.5 Å high.", "dft": "Plane-wave PAW DFT in our DFT code, with a cutoff of 510 eV (around which the plane waves fade out), the single k-point (0.25, 0.25), Gaussian smearing of 0.02 eV and a dipole correction. Structures were converged on r²SCAN+rVV10's own forces, to 0.03 eV/Å unless a doubt says otherwise, by our optimiser, in which a learned potential only chooses the next point. Each energy is then a single point with a search for lower electronic states, magnetic ones included. The values in HSE06-D3(BJ), rev-vdW-DF2 and RPBE are such single points on r²SCAN+rVV10's structures, and not those methods' own minima or saddles. RPBE has no dispersion term, so can put a state that dispersion binds, as it does a large adsorbed molecule, far too high.", "search": "Where a state's sites or forms were searched, that was done with the potential PET-MAD (PET-MAD-S 1.6, learned from r²SCAN without spin), with D3(BJ) added. DFT relaxed the lowest few, and its lowest is given, passing over any that were seen to have split or swapped atoms. A lower form may exist."}, "known_errors": ["This sort of energy hasn't been checked against measurements.", "On our structures, mostly of non-metals, VASP's single points repeated 133 of r²SCAN+rVV10's barriers to 0.008 eV on average (1% of their mean size), and 159 reaction energies to 0.012 eV (1%). A finer k-mesh moved such values by under 0.01 eV on average (under 1%), and by 0.17 eV at most.", "Energies are electronic ones, extrapolated to no smearing, with no zero-point, thermal or entropy terms and no spin–orbit coupling. They hold for this slab and coverage, and the slab's size wasn't varied for this case."], "values": [{"quantity": "incorporation energy", "definition": "The change in energy as an adatom of S and one Si atom of the top layer swap roles, which is negative where that is favoured. Each adatom is in the lowest place that was found near the site, other than those in which it enters the lattice, which can be lower. No path between the two was calculated.", "eV": {"r²SCAN+rVV10": 0.56, "HSE06-D3(BJ)": 0.63, "rev-vdW-DF2": 0.42, "RPBE": 0.54}, "agreement": "The slab's 3 methods with dispersion agree on the sign, and span 0.21 eV, or 38% of r²SCAN+rVV10's value. RPBE, without dispersion, has the same sign as r²SCAN+rVV10."}], "notes": ["HSE06-D3(BJ)'s values are less sure, since the program warned of the state “S as an adatom” and the state “S in the top layer, and the Si atom that it displaced as an adatom nearby” (dispersion reference change)."], "states": {"about": "All of these are r²SCAN+rVV10's, unless a key names another method. An atom's number is its place in the cell, and a bonded neighbour is any atom within about 1.3 times the sum of the covalent radii, which at a saddle can be a mere contact. Bader's charges are left out where their basins were doubtful, and on a slab with covalent bonds between like atoms, where their signs can mislead. Löwdin's are on another scale, and are too positive by the electrons that their orbitals miss, as their mean shows. A slab's gap and edges are those of the whole thin slab at its k-points, surface states and underside included, so they aren't the material's own. Those points omit Γ, so they can overstate even the slab's gap, and serve only to compare states. The dipole is the whole cell's, and is positive where its positive end is on top.", "each": [{"state": "S as an adatom", "formula": "Si₁₁₂H₃₂S", "forms_relaxed_by_dft": 8, "bonded_neighbours_Å": {"S145": "Si15 2.15, Si16 2.19", "Si11": "Si23 2.32, Si27 2.33, Si12 2.33"}, "loewdin_charges_e": {"S145": -0.22, "Si11": 0.25, "mean of all atoms": 0.04}, "gap_eV": {"r²SCAN+rVV10": 0.62, "HSE06-D3(BJ)": 1.0}, "band_edges_from_the_vacuum_eV": {"r²SCAN+rVV10": {"highest_filled": -5.38, "lowest_empty": -4.76}, "HSE06-D3(BJ)": {"highest_filled": -5.56, "lowest_empty": -4.55}}, "dipole_e_Å": -0.36, "positions_Å": "Si11 8.75 7.63 14.56; Si12 10.96 7.68 15.29; Si15 8.55 11.53 14.80; Si16 10.85 11.53 14.80; Si23 7.80 5.64 13.81; Si27 7.78 9.58 13.77; S145 9.66 11.53 16.64"}, {"state": "S in the top layer, and the Si atom that it displaced as an adatom nearby", "formula": "Si₁₁₂H₃₂S", "forms_relaxed_by_dft": 8, "bonded_neighbours_Å": {"Si145": "Si12 2.33, Si8 2.36, Si24 2.41", "S11": "Si27 2.32, Si12 2.34, Si23 2.34"}, "loewdin_charges_e": {"Si145": 0.0, "S11": -0.14, "mean of all atoms": 0.04}, "gap_eV": {"r²SCAN+rVV10": 0.59, "HSE06-D3(BJ)": 0.95}, "band_edges_from_the_vacuum_eV": {"r²SCAN+rVV10": {"highest_filled": -5.31, "lowest_empty": -4.72}, "HSE06-D3(BJ)": {"highest_filled": -5.47, "lowest_empty": -4.52}}, "dipole_e_Å": -0.35, "positions_Å": "Si8 10.54 4.02 14.96; S11 8.28 7.68 14.86; Si12 10.61 7.53 14.95; Si23 7.81 5.69 13.72; Si24 11.49 5.78 13.56; Si27 7.83 9.65 13.72; Si145 11.78 5.78 15.95"}]}, "run_times": ["relaxations with the learned potential PET-MAD and D3(BJ), 2 runs (145 atoms): 266 to 431 s each on 8 vCPUs (AMD EPYC, Intel Xeon).", "r²SCAN+rVV10 relaxation in our DFT code, with the learned potential PET-MAD choosing the steps, 16 runs (145 atoms): 61 to 339 s each on 16 vCPUs (AMD EPYC, Intel Xeon).", "r²SCAN+rVV10 single point in our DFT code, with a search for lower electronic states, 16 runs (145 atoms): 144 to 399 s each on 16 vCPUs (AMD EPYC, Intel Xeon, Intel Xeon 6975P-C).", "rev-vdW-DF2 single point in our DFT code, with a search for lower electronic states, 2 runs (145 atoms): 69 to 102 s each on 16 vCPUs (AMD EPYC, Intel Xeon).", "RPBE single point in our DFT code, with a search for lower electronic states, 2 runs (145 atoms): 43 to 61 s each on 16 vCPUs (AMD EPYC, Intel Xeon).", "HSE06-D3(BJ) single point in our DFT code, with a search for lower electronic states, 2 runs (145 atoms): 493 to 547 s each on 16 vCPUs (AMD EPYC)."]}